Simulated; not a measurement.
{"material": "Pnma Ni₂Si(100) on I4₁/a SrZnF₄(112)", "family": "metals on semiconductors and insulators", "design": {"substrate": "SrZnF4", "film": "Ni2Si", "fit": 1}, "method": "One abrupt interface between two stoichiometric slabs in vacuum, at 0 K, with the film strained to the substrate. Indices are on the axes of each space group's standard setting. Each crystal was relaxed beforehand in r²SCAN+rVV10 in VASP. The learned potential PET-MAD ranked its faces and endings, and with D3 chose the arrangement, and but for magnetic metals and some other magnets set the film's thinning and inner displacements and each slab's far face, which DFT holds as they are. r²SCAN+rVV10 in our DFT code (PAW, 480 eV, dipole correction) relaxed up to 6 Å on each side of the interface, and the same atoms of each slab alone, for up to three pairs of endings. The values are those of the pair with the highest work of separation less the cost of its two cuts, which is the potential's less what the bare slabs gain in DFT. Band edges are those of the unstrained bulk crystals in HSE06, plus any spin–orbit shift from r²SCAN in VASP, lined up by the atoms' potentials in each slab's middle, and followed to the interface along any field there.", "check_against_measurements": {"summary": "The barriers were compared with published measurements on 249 pairs, whatever face was measured and with a pair's two barriers related by its measured gap, and were 0.45 eV off for electrons and 0.53 for holes (root mean square), with the largest misses on wide gaps. Their differences between two substrates under one metal beat predicting none, though for electrons only narrowly without the gaps of over 5 eV, but those between two metals on one substrate didn't: they were 0.44 eV off against 0.38, though 70% of those measured at 0.2 eV or more had the right sign. The works were compared with those of 62 pairs, mostly from liquid drops on ceramics or glass and then raised by 28% (the median by which the solid metals' calculated surface energies exceed their liquids' measured surface tensions), and were 0.76 J/m² too high on average, most of all on nitrides, SiC and diamond, and their differences were worse than predicting none (1.04 against 0.54 J/m²). The dipole is unchecked. Where two metals' barriers were calculated to differ by 0.65 eV or more, the measured difference was typically a third of that, so a ranking of metals is the calculation's, and may not hold in real contacts. The 25 electron barriers that were calculated at 0.6 eV or less, with 1.5 eV or more for holes, were 0.5 eV too low on average. About a fifth of the library was added after this comparison: most of its magnets, ordered alloys and semimetals, every crystal of over 24 atoms, and those with Pr, Nd or a noble gas. Eleven electron barriers with those metals, seven of them Cr's, were then 0.77 eV off, or 0.43 without Cr on BN, which was 2.2 eV too low. Three more were stopped unfinished.", "properties": {"electron barrier": {"bar": "missed, with an error in a change of substrate of 0.63 eV, against a bar of 0.40 and 1.31 for predicting no change", "least_change_taken_as_resolved": "0.65 eV"}, "hole barrier": {"bar": "missed, with an error in a change of substrate of 0.80 eV, against a bar of 0.40 and 1.71 for predicting no change", "least_change_taken_as_resolved": "0.8 eV"}}, "failed": {"a barrier's change between two metals on one substrate": "an error of 0.44 eV, against a bar of 0.40 and 0.38 for predicting no change", "work of separation": "an error in a change of 1.04 J/m², against a bar of 0.45 and 0.54 for predicting no change"}}, "known_limit": "Against measurements of liquid metals on crystals with a gap, this method's works of separation did worse than predicting no change. They are those of ideal, clean faces, and can be many times the measured ones, above all on diamond, SiC and nitrides. Our DFT code often warns that a k-mesh, which is shifted off Γ, lacks the crystal's symmetry. For 107 bulk crystals with that warning, the HSE06 gaps were within 0.1 eV of VASP's. Its effect on the slabs is untested.", "warnings": ["Nothing tests how far the two crystals would react in time, or whether this interface could be grown. Other faces, endings or oxygen contents can give very different values."], "substrate": {"formula": "SrZnF4", "space_group": "I4_1/a", "lattice_lengths_A": [5.427, 5.427, 11.55], "face": "(112)", "cells_in_the_ending": 1, "outer_planes_before_relaxing": "F, F₂ at 0.5 Å, Sr₂Zn₂F at 1.2 Å, F at 1.6 Å", "on_the_relaxed_bare_face": "each element's outermost atom lies at a depth of 0.0 Å for F, 0.8 Å for Zn and 0.9 Å for Sr", "hse06_gap_eV": 7.66, "r2scan_rvv10_gap_without_spin_orbit_coupling_eV": 5.89, "spin_orbit_coupling_included": true, "bare_ionisation_energy_eV": 9.68, "bare_electron_affinity_eV": 2.02}, "film": {"formula": "Ni2Si", "space_group": "Pnma", "lattice_lengths_A": [4.913, 3.698, 6.996], "face": "(100)", "cells_in_the_ending": 1, "outer_planes_before_relaxing": "Ni, Ni at 0.4 Å, NiSi at 1.1 Å, NiSi at 1.7 Å", "on_the_relaxed_bare_face": "each element's outermost atom lies at a depth of 0.0 Å for Ni and 0.7 Å for Si", "note": "The lattice lengths are the unstrained crystal's, and the bare levels the strained film's.", "bare_work_function_eV": 4.57}, "fit": "2 cells of Ni₂Si(100) on 1 of SrZnF₄(112), with [001] along [11-1], in 53.2 Å² and 132 atoms; the film is strained by +3.8% and −0.9% in the plane and −1.2% along its normal", "values": {"electron_barrier_eV": 2.05, "hole_barrier_eV": 5.61, "work_of_separation_J_per_m2": 1.1, "shortest_distance_across_A": 1.9, "interface_dipole_eV": 0.5}, "standard_errors": {}, "definitions": {"electron_barrier_eV": "The substrate's conduction edge less the Fermi level.", "hole_barrier_eV": "The Fermi level less the substrate's valence edge.", "work_of_separation_J_per_m2": "The energy to part the interface into two relaxed slabs, with the film still strained.", "shortest_distance_across_A": "The shortest distance between an atom of the substrate and one of the film.", "interface_dipole_eV": "How far joining raises the film's levels against the substrate's, from where a common vacuum level puts them."}, "search": ["the learned potential PET-MAD, with D3's dispersion, relaxed 96 placings of 3 pairs of endings, and has a work of separation of 1.29 J/m² for this one", "SrZnF₄ ends, before relaxing and in one cell of its face, in F, F₂ at 0.5 Å, Sr₂Zn₂F at 1.2 Å, F at 1.6 Å", "Ni₂Si ends, before relaxing and in one cell of its face, in Ni, Ni at 0.4 Å, NiSi at 1.1 Å, NiSi at 1.7 Å"], "other_endings": ["in the same DFT with Ni₂Si ending in Ni, NiSi at 0.7 Å, NiSi at 1.3 Å, Ni at 2.0 Å, which ranks 0.08 J/m² behind: electron barrier 2.38 eV, hole barrier 5.27 eV, dipole +0.33 eV and work of separation 0.97 J/m², with a bare work function of 4.74 eV for Ni₂Si and Si–F nearest across (its joined cell's furthest atom, of F, moved 0.91 Å)", "in the same DFT with Ni₂Si ending in NiSi, NiSi at 0.7 Å, Ni at 1.4 Å, Ni at 1.8 Å, which ranks 0.36 J/m² behind: electron barrier 1.59 eV, hole barrier 6.07 eV, dipole +0.97 eV and work of separation 0.75 J/m², with a bare work function of 4.58 eV for Ni₂Si and Si–F nearest across (its joined cell's furthest atom, of Zn, moved 0.83 Å)"], "bonding": "shortest distance across 1.90 Å (Ni–F, the film's atom first); contacts within 1.17 times their covalent radii and 0.7 Å of both atoms' shortest: Ni–F 7.5 per nm² at 1.90–2.11 Å, Ni–Zn 1.9 per nm² at 2.69 Å, Ni–Sr 1.9 per nm² at 3.54 Å", "structure": {"cell_A": [[6.934, 0.0, 0.0], [0.0, 7.674, 0.0], [0.0, 0.0, 44.8]], "symbols": "F F F F Sr Sr Zn Zn F F F F F F F F Sr Sr Zn Zn F F F F F F F F Sr Sr Zn Zn F F F F F F F F Sr Sr Zn Zn F F F F F F F F Sr Sr Zn Zn F F F F F F F F Sr Sr Zn Zn F F F F Ni Si Si Ni Ni Ni Ni Si Si Ni Ni Ni Ni Si Si Ni Ni Ni Ni Si Si Ni Ni Ni Ni Si Si Ni Ni Ni Ni Si Si Ni Ni Ni Ni Si Si Ni Ni Ni Ni Si Si Ni Ni Ni Ni Si Si Ni Ni Ni Ni Si Si Ni Ni Ni", "substrate_atoms": 72, "positions_from_the_learned_potential_A": [[0.67, 4.0, 7.25], [3.84, 6.05, 7.34], [1.49, 0.56, 7.3], [4.16, 1.64, 7.73], [6.6, 1.85, 8.14], [3.05, 3.9, 8.12], [6.7, 5.42, 8.4], [3.12, 7.64, 8.06], [5.43, 4.03, 8.66], [1.59, 5.68, 9.01], [6.09, 7.19, 8.84], [1.68, 2.37, 9.46], [3.29, 7.49, 10.0], [5.97, 2.14, 10.5], [3.55, 4.12, 10.58], [6.38, 5.35, 10.93], [1.92, 5.79, 11.36], [5.37, 7.61, 11.29], [1.92, 1.93, 11.3], [5.3, 3.76, 11.29], [0.88, 0.33, 11.61], [3.63, 1.6, 12.11], [1.25, 3.53, 12.14], [3.97, 6.08, 12.62], [5.43, 3.52, 13.22], [1.22, 6.07, 13.69], [5.77, 0.32, 13.73], [1.58, 1.61, 14.23], [4.03, 1.92, 14.52], [0.56, 3.84, 14.52], [4.03, 5.76, 14.52], [0.56, 0.0, 14.52], [3.02, 4.15, 14.8], [5.76, 5.43, 15.3], [3.37, 7.36, 15.34], [6.1, 2.24, 15.82], [0.62, 7.35, 16.41], [3.34, 2.23, 16.89], [0.96, 4.16, 16.93], [3.7, 5.45, 17.43], [6.15, 5.76, 17.71], [2.69, 0.0, 17.71], [6.15, 1.92, 17.71], [2.69, 3.84, 17.71], [5.14, 0.31, 18.0], [0.95, 1.6, 18.5], [5.5, 3.53, 18.54], [1.29, 6.08, 19.01], [2.74, 3.52, 19.61], [5.5, 6.05, 20.14], [3.04, 0.3, 20.14], [5.84, 1.54, 20.69], [1.32, 1.91, 20.93], [4.88, 3.79, 20.91], [1.43, 5.69, 20.85], [4.77, 7.64, 20.86], [0.37, 4.13, 21.14], [3.13, 5.37, 21.7], [0.84, 7.27, 21.81], [3.37, 2.29, 22.18], [4.6, 7.53, 22.79], [0.77, 2.16, 23.54], [5.38, 3.86, 23.41], [1.03, 5.15, 24.07], [3.44, 5.25, 24.07], [0.22, 7.51, 24.1], [3.68, 1.44, 23.86], [6.89, 3.57, 24.72], [2.67, 7.63, 24.76], [5.4, 1.4, 24.73], [3.04, 3.0, 24.9], [5.45, 6.11, 24.86], [3.82, 1.59, 37.55], [1.54, 1.58, 37.44], [4.96, 7.34, 37.1], [0.33, 7.34, 36.97], [2.68, 7.34, 36.41], [5.84, 1.58, 36.07], [1.25, 1.59, 35.19], [3.55, 1.58, 35.26], [0.06, 7.34, 34.71], [4.71, 7.34, 34.67], [2.33, 7.34, 33.93], [6.25, 1.59, 33.58], [3.84, 1.59, 32.94], [1.56, 1.58, 32.79], [5.03, 7.34, 32.36], [0.38, 7.35, 32.22], [2.79, 7.33, 31.53], [5.77, 1.58, 31.21], [1.27, 1.59, 30.5], [3.55, 1.58, 30.44], [0.07, 7.34, 29.94], [4.71, 7.34, 29.82], [2.29, 7.3, 29.12], [6.24, 1.61, 28.85], [3.78, 1.59, 28.19], [1.5, 1.59, 27.68], [4.92, 7.36, 27.51], [0.28, 7.34, 27.6], [2.69, 7.41, 26.78], [5.84, 1.61, 26.58], [3.82, 5.42, 37.55], [1.54, 5.42, 37.44], [4.96, 3.5, 37.1], [0.33, 3.5, 36.97], [2.68, 3.5, 36.41], [5.84, 5.42, 36.07], [1.25, 5.42, 35.19], [3.55, 5.42, 35.26], [0.06, 3.51, 34.71], [4.71, 3.5, 34.67], [2.33, 3.5, 33.93], [6.25, 5.43, 33.58], [3.84, 5.43, 32.94], [1.56, 5.42, 32.79], [5.03, 3.5, 32.36], [0.38, 3.51, 32.22], [2.79, 3.51, 31.52], [5.73, 5.42, 31.21], [1.23, 5.43, 30.54], [3.52, 5.42, 30.35], [0.08, 3.51, 29.93], [4.7, 3.5, 29.8], [2.26, 3.57, 29.1], [6.22, 5.4, 28.85], [3.77, 5.43, 28.06], [1.52, 5.43, 27.48], [4.95, 3.52, 27.48], [0.31, 3.51, 27.46], [2.74, 3.41, 26.78], [5.93, 5.41, 26.55]], "relaxed_positions_A": [[0.67, 4.0, 7.25], [3.84, 6.05, 7.34], [1.49, 0.56, 7.3], [4.16, 1.64, 7.73], [6.6, 1.85, 8.14], [3.05, 3.9, 8.12], [6.7, 5.42, 8.4], [3.12, 7.64, 8.06], [5.43, 4.03, 8.66], [1.59, 5.68, 9.01], [6.09, 7.19, 8.84], [1.68, 2.37, 9.46], [3.29, 7.49, 10.0], [5.97, 2.14, 10.5], [3.55, 4.12, 10.58], [6.38, 5.35, 10.93], [1.92, 5.79, 11.36], [5.37, 7.61, 11.29], [1.92, 1.93, 11.3], [5.3, 3.76, 11.29], [0.88, 0.33, 11.61], [3.63, 1.6, 12.11], [1.25, 3.53, 12.14], [3.97, 6.08, 12.62], [5.43, 3.52, 13.22], [1.22, 6.07, 13.69], [5.77, 0.32, 13.73], [1.58, 1.61, 14.23], [4.03, 1.92, 14.52], [0.56, 3.84, 14.52], [4.03, 5.76, 14.52], [0.56, 0.0, 14.52], [3.02, 4.15, 14.8], [5.76, 5.43, 15.3], [3.37, 7.36, 15.34], [6.1, 2.24, 15.82], [0.62, 7.35, 16.41], [3.34, 2.23, 16.89], [0.96, 4.16, 16.93], [3.7, 5.45, 17.43], [6.15, 5.76, 17.71], [2.69, 0.0, 17.71], [6.15, 1.92, 17.71], [2.69, 3.84, 17.71], [5.14, 0.31, 18.0], [0.95, 1.6, 18.5], [5.5, 3.53, 18.54], [1.29, 6.08, 19.01], [2.74, 3.52, 19.61], [5.45, 6.05, 20.1], [3.04, 0.3, 20.11], [5.84, 1.55, 20.62], [1.32, 1.92, 20.95], [4.88, 3.79, 20.94], [1.43, 5.69, 20.87], [4.77, 7.65, 20.86], [0.36, 4.13, 21.06], [3.13, 5.37, 21.7], [0.79, 7.29, 21.75], [3.39, 2.24, 22.16], [4.64, 7.52, 22.77], [0.76, 2.16, 23.47], [5.37, 3.84, 23.41], [1.04, 5.14, 23.93], [3.46, 5.25, 24.09], [0.24, 7.51, 24.07], [3.7, 1.45, 23.86], [6.93, 3.59, 24.73], [2.67, 7.63, 24.68], [5.43, 1.4, 24.7], [2.98, 3.0, 24.85], [5.49, 6.1, 24.81], [3.77, 1.59, 37.59], [1.5, 1.59, 37.48], [4.92, 7.35, 37.14], [0.29, 7.34, 37.02], [2.64, 7.34, 36.45], [5.79, 1.59, 36.11], [1.21, 1.59, 35.24], [3.51, 1.59, 35.3], [0.02, 7.35, 34.76], [4.66, 7.34, 34.71], [2.28, 7.34, 33.97], [6.21, 1.59, 33.62], [3.8, 1.6, 32.98], [1.52, 1.59, 32.83], [4.98, 7.34, 32.4], [0.33, 7.35, 32.26], [2.81, 7.34, 31.54], [5.65, 1.59, 31.2], [1.2, 1.6, 30.6], [3.45, 1.59, 30.31], [0.05, 7.34, 29.95], [4.69, 7.35, 29.78], [2.24, 7.33, 29.13], [6.25, 1.62, 28.84], [3.77, 1.59, 28.1], [1.47, 1.59, 27.55], [4.9, 7.36, 27.45], [0.26, 7.34, 27.61], [2.66, 7.38, 26.77], [5.88, 1.6, 26.56], [3.77, 5.43, 37.59], [1.5, 5.42, 37.48], [4.92, 3.51, 37.14], [0.29, 3.51, 37.02], [2.64, 3.51, 36.45], [5.79, 5.43, 36.11], [1.21, 5.43, 35.24], [3.51, 5.43, 35.3], [0.02, 3.51, 34.76], [4.66, 3.51, 34.71], [2.28, 3.51, 33.97], [6.21, 5.43, 33.62], [3.8, 5.43, 32.98], [1.52, 5.42, 32.83], [4.98, 3.5, 32.4], [0.33, 3.51, 32.26], [2.8, 3.52, 31.53], [5.63, 5.42, 31.2], [1.19, 5.43, 30.62], [3.44, 5.43, 30.25], [0.04, 3.52, 29.94], [4.67, 3.51, 29.76], [2.18, 3.54, 29.1], [6.23, 5.4, 28.84], [3.75, 5.43, 28.01], [1.49, 5.42, 27.39], [4.93, 3.52, 27.41], [0.28, 3.51, 27.41], [2.72, 3.45, 26.76], [5.96, 5.43, 26.53]], "largest_force_eV_per_A": 0.019}, "run_times": ["structure search with the learned potential PET-MAD and D3 (132 atoms): 515 s on 16 vCPUs (AMD EPYC).", "r²SCAN+rVV10 potentials and edges of a bulk crystal in our DFT code (12 atoms): 11 s on 16 vCPUs (Intel Xeon).", "HSE06 band edges of a bulk crystal in our DFT code (12 atoms): 19 s on 16 vCPUs (AMD EPYC).", "r²SCAN+rVV10 relaxation of a slab in our DFT code, 7 runs (60 to 132 atoms): 28 to 336 s each on 16 vCPUs (AMD EPYC, Intel Xeon).", "r²SCAN+rVV10 single point of a slab in our DFT code, 7 runs (60 to 132 atoms): 52 to 324 s each on 16 vCPUs (AMD EPYC, Intel Xeon)."]}